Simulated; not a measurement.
{"material": "I4/mcm W₅Si₃(110) on F-43m AlSb(110)", "family": "metals on semiconductors and insulators", "design": {"substrate": "AlSb", "film": "W5Si3", "fit": 1}, "method": "One abrupt interface between two stoichiometric slabs in vacuum, at 0 K, with the film strained to the substrate. Indices are on the axes of each space group's standard setting. Each crystal was relaxed beforehand in r²SCAN+rVV10 in VASP. The learned potential PET-MAD ranked its faces and endings, and with D3 chose the arrangement, and but for magnetic metals and some other magnets set the film's thinning and inner displacements and each slab's far face, which DFT holds as they are. r²SCAN+rVV10 in our DFT code (PAW, 480 eV, dipole correction) relaxed up to 6 Å on each side of the interface, and the same atoms of each slab alone, for up to three pairs of endings. The values are those of the pair with the highest work of separation less the cost of its two cuts, which is the potential's less what the bare slabs gain in DFT. Band edges are those of the unstrained bulk crystals in HSE06, plus any spin–orbit shift from r²SCAN in VASP, lined up by the atoms' potentials in each slab's middle, and followed to the interface along any field there.", "check_against_measurements": {"summary": "The barriers were compared with published measurements on 249 pairs, whatever face was measured and with a pair's two barriers related by its measured gap, and were 0.45 eV off for electrons and 0.53 for holes (root mean square), with the largest misses on wide gaps. Their differences between two substrates under one metal beat predicting none, though for electrons only narrowly without the gaps of over 5 eV, but those between two metals on one substrate didn't: they were 0.44 eV off against 0.38, though 70% of those measured at 0.2 eV or more had the right sign. The works were compared with those of 62 pairs, mostly from liquid drops on ceramics or glass and then raised by 28% (the median by which the solid metals' calculated surface energies exceed their liquids' measured surface tensions), and were 0.76 J/m² too high on average, most of all on nitrides, SiC and diamond, and their differences were worse than predicting none (1.04 against 0.54 J/m²). The dipole is unchecked. Where two metals' barriers were calculated to differ by 0.65 eV or more, the measured difference was typically a third of that, so a ranking of metals is the calculation's, and may not hold in real contacts. The 25 electron barriers that were calculated at 0.6 eV or less, with 1.5 eV or more for holes, were 0.5 eV too low on average. About a fifth of the library was added after this comparison: most of its magnets, ordered alloys and semimetals, every crystal of over 24 atoms, and those with Pr, Nd or a noble gas. Eleven electron barriers with those metals, seven of them Cr's, were then 0.77 eV off, or 0.43 without Cr on BN, which was 2.2 eV too low. Three more were stopped unfinished.", "properties": {"electron barrier": {"bar": "missed, with an error in a change of substrate of 0.63 eV, against a bar of 0.40 and 1.31 for predicting no change", "least_change_taken_as_resolved": "0.65 eV"}, "hole barrier": {"bar": "missed, with an error in a change of substrate of 0.80 eV, against a bar of 0.40 and 1.71 for predicting no change", "least_change_taken_as_resolved": "0.8 eV"}}, "failed": {"a barrier's change between two metals on one substrate": "an error of 0.44 eV, against a bar of 0.40 and 0.38 for predicting no change", "work of separation": "an error in a change of 1.04 J/m², against a bar of 0.45 and 0.54 for predicting no change"}}, "known_limit": "Against measurements of liquid metals on crystals with a gap, this method's works of separation did worse than predicting no change. They are those of ideal, clean faces, and can be many times the measured ones, above all on diamond, SiC and nitrides. Our DFT code often warns that a k-mesh, which is shifted off Γ, lacks the crystal's symmetry. For 107 bulk crystals with that warning, the HSE06 gaps were within 0.1 eV of VASP's. Its effect on the slabs is untested.", "warnings": ["Nothing tests how far the two crystals would react in time, or whether this interface could be grown. Other faces, endings or oxygen contents can give very different values."], "caution": "Some of these results are doubtful; see the notes after them.", "substrate": {"formula": "AlSb", "space_group": "F-43m", "lattice_lengths_A": [6.165, 6.165, 6.165], "face": "(110)", "cells_in_the_ending": 1, "outer_planes_before_relaxing": "AlSb, AlSb at 2.2 Å", "on_the_relaxed_bare_face": "each element's outermost atom lies at a depth of 0.0 Å for Sb and 0.8 Å for Al", "hse06_gap_eV": 1.55, "r2scan_rvv10_gap_without_spin_orbit_coupling_eV": 1.45, "spin_orbit_coupling_included": true, "bare_ionisation_energy_eV": 5.07, "bare_electron_affinity_eV": 3.52}, "film": {"formula": "W5Si3", "space_group": "I4/mcm", "lattice_lengths_A": [9.595, 9.595, 4.925], "face": "(110)", "cells_in_the_ending": 1, "outer_planes_before_relaxing": "W₂Si, W₂ at 1.0 Å, W₂Si₂ at 2.4 Å", "on_the_relaxed_bare_face": "each element's outermost atom lies at a depth of 0.0 Å for Si and 0.3 Å for W", "note": "The lattice lengths are the unstrained crystal's, and the bare levels the strained film's.", "bare_work_function_eV": 4.61}, "fit": "3 cells of W₅Si₃(110) on 4 of AlSb(110), with [1-11] along [1-1-2], in 107.5 Å² and 184 atoms; the film is strained by +4.9% and +2.2% in the plane and −2.4% along its normal", "values": {"electron_barrier_eV": 0.85, "hole_barrier_eV": 0.7, "work_of_separation_J_per_m2": 2.39, "shortest_distance_across_A": 2.4, "interface_dipole_eV": 0.25}, "standard_errors": {}, "definitions": {"electron_barrier_eV": "The substrate's conduction edge less the Fermi level.", "hole_barrier_eV": "The Fermi level less the substrate's valence edge.", "work_of_separation_J_per_m2": "The energy to part the interface into two relaxed slabs, with the film still strained.", "shortest_distance_across_A": "The shortest distance between an atom of the substrate and one of the film.", "interface_dipole_eV": "How far joining raises the film's levels against the substrate's, from where a common vacuum level puts them."}, "search": ["the learned potential PET-MAD, with D3's dispersion, relaxed 30 placings of 3 pairs of endings, and has a work of separation of 2.35 J/m² for this one", "AlSb ends, before relaxing and in one cell of its face, in AlSb, AlSb at 2.2 Å", "W₅Si₃ ends, before relaxing and in one cell of its face, in W₂Si, W₂ at 1.0 Å, W₂Si₂ at 2.4 Å"], "other_endings": ["in the same DFT with W₅Si₃ ending in Si, W₂Si at 1.0 Å, W₂ at 2.0 Å (the cut goes through a plane of Si₂, and leaves it partly filled, with Si), which ranks 0.69 J/m² behind: electron barrier 0.92 eV, hole barrier 0.64 eV, dipole +0.45 eV and work of separation 1.82 J/m², with a bare work function of 4.88 eV for W₅Si₃ and Si–Al nearest across (its joined cell's furthest atom, of Al, moved 2.92 Å; less sure, for a rearranged joined cell and the start of a reaction or of mixing)", "in the same DFT with W₅Si₃ ending in Si₂, W₂Si at 1.0 Å, W₂ at 2.0 Å, which ranks 1.21 J/m² behind: electron barrier 1.04 eV, hole barrier 0.51 eV, dipole +0.32 eV and work of separation 1.18 J/m², with a bare work function of 4.87 eV for W₅Si₃ and Si–Al nearest across (its joined cell's furthest atom, of Al, moved 1.76 Å; less sure, for a rearranged joined cell)"], "bonding": "shortest distance across 2.40 Å (Si–Al, the film's atom first); contacts within 1.17 times their covalent radii and 0.7 Å of both atoms' shortest: Si–Al 1.9 per nm² at 2.40–2.54 Å, W–Al 12.1 per nm² at 2.63–3.06 Å, W–Sb 11.2 per nm² at 2.72–3.20 Å, Si–Sb 1.9 per nm² at 2.73–2.74 Å", "structure": {"cell_A": [[4.359, 6.165, 0.0], [-13.078, 6.165, 0.0], [0.0, 0.0, 50.4]], "symbols": "Al Sb Al Sb Al Sb Al Sb Al Sb Al Sb Al Sb Al Sb Al Sb Al Sb Al Sb Al Sb Al Sb Al Sb Al Sb Al Sb Al Sb Al Sb Al Sb Al Sb Al Sb Al Sb Al Sb Al Sb Al Sb Al Sb Al Sb Al Sb Al Sb Al Sb Al Sb Al Sb Al Sb Al Sb Al Sb Al Sb Al Sb Al Sb Al Sb Al Sb Al Sb Al Sb Al Sb Al Sb Si Si W W Si W W W W Si Si W W Si W W Si Si W W Si W W W W Si Si W W Si W W Si Si W W Si W W W W Si Si W W Si W W Si Si W W Si W W W W Si Si W W Si W W Si Si W W Si W W W W Si Si W W Si W W Si Si W W Si W W W W Si Si W W Si W W", "substrate_atoms": 88, "positions_from_the_learned_potential_A": [[-8.73, 6.65, 7.98], [-6.54, 7.9, 7.17], [-6.54, 9.22, 9.5], [-8.72, 10.77, 9.64], [-8.72, 6.19, 11.8], [-6.54, 7.74, 11.75], [-6.54, 9.25, 13.95], [-8.72, 10.79, 13.95], [-8.72, 6.17, 16.13], [-6.54, 7.71, 16.13], [-6.54, 9.25, 18.31], [-8.72, 10.79, 18.31], [-8.72, 6.17, 20.49], [-6.54, 7.71, 20.49], [-6.54, 9.25, 22.67], [-8.72, 10.79, 22.67], [-8.72, 6.11, 24.81], [-6.58, 7.66, 24.88], [-6.65, 9.16, 27.08], [-8.69, 10.88, 27.1], [-8.93, 6.02, 28.88], [-6.58, 7.95, 29.58], [-4.37, 6.65, 7.98], [-2.18, 7.9, 7.17], [-2.18, 9.22, 9.5], [-8.72, 4.61, 9.64], [-4.36, 6.19, 11.8], [-2.18, 7.74, 11.75], [-2.18, 9.25, 13.95], [-8.72, 4.62, 13.95], [-4.36, 6.17, 16.13], [-2.18, 7.71, 16.13], [-6.54, 3.08, 18.31], [-8.72, 4.62, 18.31], [-4.36, 6.17, 20.49], [-2.18, 7.71, 20.49], [-6.54, 3.08, 22.67], [-8.72, 4.62, 22.67], [-4.39, 6.12, 24.9], [-2.2, 7.65, 24.78], [-2.13, 9.18, 26.92], [-8.76, 4.41, 26.86], [-4.98, 5.58, 29.72], [-1.86, 7.44, 28.91], [-0.01, 0.49, 7.98], [-10.9, 7.9, 7.17], [-10.9, 9.22, 9.5], [0.0, 4.61, 9.64], [-0.0, 0.02, 11.8], [-10.9, 7.74, 11.75], [2.18, 3.08, 13.95], [0.0, 4.62, 13.95], [-0.0, 0.0, 16.13], [-10.9, 7.71, 16.13], [2.18, 3.08, 18.31], [0.0, 4.62, 18.31], [4.36, 6.17, 20.49], [-10.9, 7.71, 20.49], [2.18, 3.08, 22.67], [0.0, 4.62, 22.67], [-0.0, 0.02, 24.86], [-10.87, 7.64, 24.73], [2.22, 3.26, 26.64], [0.04, 4.71, 27.01], [-9.12, 11.71, 29.68], [-10.97, 7.96, 28.81], [-0.01, 6.65, 7.98], [-2.18, 1.73, 7.17], [-2.18, 3.06, 9.5], [-4.36, 4.61, 9.64], [-0.0, 6.19, 11.8], [-2.18, 1.57, 11.75], [-2.18, 3.08, 13.95], [-4.36, 4.62, 13.95], [-0.0, 6.17, 16.13], [-2.18, 1.54, 16.13], [-2.18, 3.08, 18.31], [-4.36, 4.62, 18.31], [0.0, 6.17, 20.49], [-2.18, 1.54, 20.49], [-2.18, 3.08, 22.67], [-4.36, 4.62, 22.67], [0.03, 6.22, 24.81], [-2.16, 1.62, 24.93], [-2.18, 3.21, 27.11], [-4.43, 4.68, 27.18], [1.31, 5.4, 29.28], [-2.1, 1.84, 29.46], [-3.58, 3.67, 43.23], [-5.03, 5.72, 43.23], [-6.06, 3.46, 42.2], [-4.0, 7.99, 42.19], [-1.4, 6.76, 42.2], [-3.35, 5.37, 41.28], [-3.8, 1.97, 41.28], [-3.58, 9.83, 39.84], [-2.13, 7.79, 39.84], [-5.25, 4.03, 39.92], [-4.81, 7.41, 39.91], [-3.72, 2.03, 38.59], [-3.44, 5.31, 38.59], [-1.4, 6.76, 37.66], [-4.04, 7.97, 37.56], [-6.02, 3.49, 37.56], [-5.03, 5.73, 36.58], [-3.58, 3.67, 36.59], [-0.21, 7.6, 35.62], [-2.6, 5.92, 35.62], [-2.82, 8.76, 35.53], [-4.88, 7.37, 34.57], [-5.19, 4.08, 34.57], [-2.14, 7.79, 33.24], [-3.58, 9.84, 33.33], [-3.83, 1.97, 33.29], [-3.35, 5.34, 33.31], [-5.15, 4.04, 31.93], [-4.77, 7.4, 31.88], [-2.86, 8.99, 30.88], [-2.6, 5.91, 31.06], [-0.12, 7.43, 31.03], [-6.48, 7.78, 43.23], [-7.94, 9.83, 43.23], [-8.96, 7.57, 42.2], [-11.26, 5.94, 42.19], [-8.66, 4.7, 42.2], [-6.26, 9.48, 41.28], [-6.7, 6.08, 41.28], [-10.84, 7.78, 39.84], [-9.4, 5.73, 39.84], [-8.15, 8.14, 39.92], [-7.72, 11.52, 39.91], [-6.63, 6.14, 38.59], [-6.34, 9.42, 38.59], [-8.67, 4.7, 37.66], [-11.31, 5.91, 37.56], [-8.93, 7.6, 37.56], [-7.94, 9.84, 36.58], [-6.49, 7.78, 36.59], [-7.46, 5.55, 35.61], [-5.5, 10.01, 35.61], [-10.13, 6.78, 35.56], [-7.78, 11.49, 34.6], [-8.08, 8.21, 34.57], [-9.36, 5.74, 33.38], [-10.85, 7.77, 33.34], [-6.67, 6.11, 33.25], [-6.26, 9.48, 33.25], [-8.19, 8.26, 31.93], [-7.76, 11.5, 31.96], [-10.1, 6.7, 31.08], [-5.33, 10.17, 31.07], [-7.5, 5.55, 31.03], [3.69, 5.73, 43.23], [-2.12, 1.61, 43.23], [1.21, 5.51, 42.2], [-1.09, 3.88, 42.19], [1.51, 2.65, 42.2], [-0.45, 1.26, 41.28], [-9.61, 10.19, 41.28], [-0.67, 5.72, 39.84], [0.78, 3.68, 39.84], [2.02, 6.08, 39.92], [-1.9, 3.3, 39.91], [-9.53, 10.25, 38.59], [-0.53, 1.2, 38.59], [1.51, 2.65, 37.66], [-1.14, 3.86, 37.56], [1.24, 5.54, 37.56], [-2.13, 1.62, 36.58], [3.69, 5.73, 36.59], [-10.38, 9.66, 35.62], [0.3, 1.79, 35.62], [0.05, 4.68, 35.55], [-1.99, 3.24, 34.58], [2.1, 6.12, 34.58], [0.77, 3.65, 33.33], [-0.67, 5.73, 33.35], [-9.61, 10.19, 33.28], [-0.46, 1.28, 33.27], [2.1, 6.09, 32.0], [-2.08, 3.25, 31.93], [-0.1, 4.6, 31.09], [0.36, 1.75, 30.98], [-10.5, 9.67, 31.02]], "relaxed_positions_A": [[-8.73, 6.65, 7.98], [-6.54, 7.9, 7.17], [-6.54, 9.22, 9.5], [-8.72, 10.77, 9.64], [-8.72, 6.19, 11.8], [-6.54, 7.74, 11.75], [-6.54, 9.25, 13.95], [-8.72, 10.79, 13.95], [-8.72, 6.17, 16.13], [-6.54, 7.71, 16.13], [-6.54, 9.25, 18.31], [-8.72, 10.79, 18.31], [-8.72, 6.17, 20.49], [-6.54, 7.71, 20.49], [-6.54, 9.25, 22.67], [-8.72, 10.79, 22.67], [-8.74, 6.12, 24.81], [-6.57, 7.65, 24.86], [-6.67, 9.11, 27.1], [-8.67, 10.88, 27.1], [-8.98, 5.95, 28.95], [-6.52, 8.0, 29.63], [-4.37, 6.65, 7.98], [-2.18, 7.9, 7.17], [-2.18, 9.22, 9.5], [-8.72, 4.61, 9.64], [-4.36, 6.19, 11.8], [-2.18, 7.74, 11.75], [-2.18, 9.25, 13.95], [-8.72, 4.62, 13.95], [-4.36, 6.17, 16.13], [-2.18, 7.71, 16.13], [-6.54, 3.08, 18.31], [-8.72, 4.62, 18.31], [-4.36, 6.17, 20.49], [-2.18, 7.71, 20.49], [-6.54, 3.08, 22.67], [-8.72, 4.62, 22.67], [-4.39, 6.11, 24.91], [-2.21, 7.67, 24.8], [-2.17, 9.2, 26.96], [-8.81, 4.42, 26.85], [-4.87, 5.63, 29.75], [-1.83, 7.38, 28.91], [-0.01, 0.49, 7.98], [-10.9, 7.9, 7.17], [-10.9, 9.22, 9.5], [0.0, 4.61, 9.64], [-0.0, 0.02, 11.8], [-10.9, 7.74, 11.75], [2.18, 3.08, 13.95], [0.0, 4.62, 13.95], [0.0, 0.0, 16.13], [-10.9, 7.71, 16.13], [2.18, 3.08, 18.31], [0.0, 4.62, 18.31], [4.36, 6.17, 20.49], [-10.9, 7.71, 20.49], [2.18, 3.08, 22.67], [0.0, 4.62, 22.67], [-0.01, 0.02, 24.87], [-10.89, 7.67, 24.76], [2.2, 3.29, 26.67], [0.01, 4.75, 27.05], [-9.12, 11.66, 29.69], [-10.93, 7.99, 28.86], [-0.01, 6.65, 7.98], [-2.18, 1.73, 7.17], [-2.18, 3.06, 9.5], [-4.36, 4.61, 9.64], [-0.0, 6.19, 11.8], [-2.18, 1.57, 11.75], [-2.18, 3.08, 13.95], [-4.36, 4.62, 13.95], [0.0, 6.17, 16.13], [-2.18, 1.54, 16.13], [-2.18, 3.08, 18.31], [-4.36, 4.62, 18.31], [0.0, 6.17, 20.49], [-2.18, 1.54, 20.49], [-2.18, 3.08, 22.67], [-4.36, 4.62, 22.67], [0.03, 6.22, 24.83], [-2.16, 1.62, 24.93], [-2.2, 3.2, 27.14], [-4.45, 4.68, 27.2], [1.31, 5.45, 29.31], [-2.08, 1.83, 29.49], [-3.56, 3.69, 43.27], [-5.02, 5.74, 43.27], [-6.04, 3.47, 42.23], [-3.98, 8.01, 42.23], [-1.38, 6.77, 42.23], [-3.34, 5.38, 41.31], [-3.78, 1.99, 41.31], [-3.56, 9.85, 39.88], [-2.11, 7.8, 39.88], [-5.23, 4.05, 39.95], [-4.79, 7.43, 39.95], [-3.7, 2.05, 38.62], [-3.42, 5.33, 38.62], [-1.38, 6.77, 37.69], [-4.03, 7.98, 37.6], [-6.01, 3.5, 37.6], [-5.02, 5.74, 36.62], [-3.56, 3.69, 36.62], [-0.2, 7.62, 35.64], [-2.58, 5.94, 35.64], [-2.82, 8.77, 35.56], [-4.89, 7.38, 34.59], [-5.19, 4.08, 34.61], [-2.13, 7.78, 33.26], [-3.57, 9.83, 33.36], [-3.82, 2.03, 33.31], [-3.33, 5.32, 33.34], [-5.15, 4.11, 31.95], [-4.78, 7.48, 31.96], [-2.78, 8.97, 30.92], [-2.56, 5.97, 31.12], [-0.13, 7.47, 31.06], [-6.47, 7.8, 43.27], [-7.92, 9.85, 43.27], [-8.95, 7.58, 42.23], [-11.25, 5.95, 42.23], [-8.65, 4.72, 42.23], [-6.24, 9.49, 41.31], [-6.69, 6.1, 41.31], [-10.82, 7.79, 39.88], [-9.38, 5.75, 39.88], [-8.14, 8.16, 39.95], [-7.7, 11.54, 39.95], [-6.61, 6.16, 38.62], [-6.33, 9.44, 38.62], [-8.65, 4.72, 37.69], [-11.29, 5.93, 37.6], [-8.91, 7.61, 37.6], [-7.92, 9.85, 36.62], [-6.47, 7.8, 36.62], [-7.46, 5.58, 35.65], [-5.46, 10.03, 35.62], [-10.1, 6.79, 35.59], [-7.74, 11.5, 34.61], [-8.09, 8.22, 34.6], [-9.37, 5.73, 33.39], [-10.84, 7.77, 33.35], [-6.67, 6.08, 33.3], [-6.28, 9.48, 33.27], [-8.18, 8.2, 31.96], [-7.8, 11.48, 31.99], [-10.12, 6.65, 31.11], [-5.2, 10.17, 31.14], [-7.45, 5.6, 31.05], [3.71, 5.74, 43.27], [-2.11, 1.63, 43.27], [1.23, 5.53, 42.23], [-1.07, 3.9, 42.23], [1.53, 2.66, 42.23], [-0.43, 1.27, 41.31], [-9.59, 10.21, 41.31], [-0.65, 5.74, 39.88], [0.79, 3.69, 39.88], [2.04, 6.1, 39.95], [-1.89, 3.32, 39.95], [-9.52, 10.27, 38.62], [-0.51, 1.22, 38.62], [1.52, 2.66, 37.69], [-1.12, 3.87, 37.6], [1.26, 5.56, 37.6], [-2.11, 1.63, 36.62], [3.7, 5.74, 36.62], [-10.39, 9.68, 35.63], [0.34, 1.8, 35.64], [0.07, 4.7, 35.57], [-1.96, 3.28, 34.61], [2.12, 6.15, 34.59], [0.8, 3.69, 33.32], [-0.63, 5.75, 33.35], [-9.58, 10.16, 33.3], [-0.45, 1.34, 33.31], [2.11, 6.1, 32.06], [-2.03, 3.26, 31.94], [-0.13, 4.64, 31.06], [0.38, 1.7, 31.02], [-10.55, 9.7, 31.07]], "largest_force_eV_per_A": 0.026}, "notes_on_the_results": {"warnings": ["The joined cell has rearranged, moving an atom of Al in AlSb by 1.5 Å, and another search could end elsewhere.", "The crystals have begun to react or mix, and the values include that. These atoms have lost at least half of their shortest bonds to their own crystal, and are bonded to the other: 1 Sb of AlSb (from Al to W)."]}, "run_times": ["structure search with the learned potential PET-MAD and D3 (184 atoms): 351 s on 16 vCPUs (Intel Xeon).", "r²SCAN+rVV10 potentials and edges of a bulk crystal in our DFT code (2 atoms): 8 s on 16 vCPUs (AMD EPYC).", "HSE06 band edges of a bulk crystal in our DFT code (2 atoms): 15 s on 16 vCPUs (AMD EPYC).", "r²SCAN+rVV10 relaxation of a slab in our DFT code, 7 runs (88 to 184 atoms): 55 to 1,183 s each on 16 vCPUs (AMD EPYC, Intel Xeon).", "r²SCAN+rVV10 single point of a slab in our DFT code, 7 runs (88 to 184 atoms): 62 to 557 s each on 16 vCPUs (AMD EPYC, Intel Xeon)."]}